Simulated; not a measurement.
{"material": "F-43m BAs(110) on F-43m GaSb(110)", "family": "junctions of semiconductors and insulators", "design": {"substrate": "GaSb", "film": "BAs", "fit": 1}, "method": "One abrupt interface between two stoichiometric slabs in vacuum, at 0 K, with the film strained to the substrate. Indices are on the axes of each space group's standard setting. Each crystal was relaxed beforehand in r²SCAN+rVV10 in VASP. The learned potential PET-MAD ranked its faces and endings, and with D3 chose the arrangement, and but for magnetic metals and some other magnets set the film's thinning and inner displacements and each slab's far face, which DFT holds as they are. r²SCAN+rVV10 in our DFT code (PAW, 480 eV, dipole correction) relaxed up to 6 Å on each side of the interface, and the same atoms of each slab alone, for up to three pairs of endings. The values are those of the pair with the highest work of separation less the cost of its two cuts, which is the potential's less what the bare slabs gain in DFT. Band edges are those of the unstrained bulk crystals in HSE06, plus any spin–orbit shift from r²SCAN in VASP, lined up by the atoms' potentials in each slab's middle, and followed to the interface along any field there.", "check_against_measurements": {"summary": "The valence offsets were compared with published measurements on 103 pairs, whatever face was measured, and the conduction offsets on 40, many of them derived from measured gaps. They were 0.91 and 0.93 eV off (root mean square). Half of the valence offsets were within 0.38 eV, but 19 missed by over 1 eV, and the worst by 3.9 eV. Sorted afterwards, those with a face that is said to be made neutral by a partly filled plane, or with a warning of a field, did no better than predicting no change, and those with a gap of over 6 eV were about 1.2 eV off. The work and the dipole are unchecked. About a fifth of the library was added after this comparison: most of its magnets, ordered alloys and semimetals, every crystal of over 24 atoms, and those with Pr, Nd or a noble gas.", "properties": {"valence offset": {"bar": "missed, with a mean error in a change of 0.92 eV, against a bar of 0.35 and 1.76 for predicting no change", "least_change_taken_as_resolved": "0.95 eV"}, "conduction offset": {"bar": "missed, with a mean error in a change of 0.70 eV, against a bar of 0.35 and 1.42 for predicting no change", "least_change_taken_as_resolved": "0.95 eV"}}}, "known_limit": "Our DFT code often warns that a k-mesh, which is shifted off Γ, lacks the crystal's symmetry. For 107 bulk crystals with that warning, the HSE06 gaps were within 0.1 eV of VASP's. Its effect on the slabs is untested.", "warnings": ["Nothing tests how far the two crystals would react in time, or whether this interface could be grown. Other faces, endings or oxygen contents can give very different values."], "substrate": {"formula": "GaSb", "space_group": "F-43m", "lattice_lengths_A": [6.11, 6.11, 6.11], "face": "(110)", "cells_in_the_ending": 1, "outer_planes_before_relaxing": "GaSb, GaSb at 2.2 Å", "on_the_relaxed_bare_face": "each element's outermost atom lies at a depth of 0.0 Å for Sb and 0.8 Å for Ga", "hse06_gap_eV": 0.61, "r2scan_rvv10_gap_without_spin_orbit_coupling_eV": 0.49, "spin_orbit_coupling_included": true, "bare_ionisation_energy_eV": 4.56, "bare_electron_affinity_eV": 3.95}, "film": {"formula": "BAs", "space_group": "F-43m", "lattice_lengths_A": [4.78, 4.78, 4.78], "face": "(110)", "cells_in_the_ending": 1, "outer_planes_before_relaxing": "BAs, BAs at 1.7 Å", "on_the_relaxed_bare_face": "each element's outermost atom lies at a depth of 0.0 Å for As and 0.5 Å for B", "note": "The lattice lengths are the unstrained crystal's, and the bare levels the strained film's.", "hse06_gap_eV": 1.75, "r2scan_rvv10_gap_without_spin_orbit_coupling_eV": 1.34, "spin_orbit_coupling_included": true, "bare_ionisation_energy_eV": 5.73, "bare_electron_affinity_eV": 3.98}, "fit": "3 cells of BAs(110) on 2 of GaSb(110), with [1-1-2] along [001], in 52.8 Å² and 128 atoms; the film is strained by +4.3% and +4.3% in the plane and −1.0% along its normal", "values": {"valence_offset_eV": -0.33, "conduction_offset_eV": 0.81, "work_of_separation_J_per_m2": 1.22, "shortest_distance_across_A": 2.17, "interface_dipole_eV": 0.84, "alignment": "straddling (type I), with the lower conduction edge in GaSb and the higher valence edge in GaSb"}, "standard_errors": {}, "definitions": {"valence_offset_eV": "The film's valence edge less the substrate's.", "conduction_offset_eV": "The film's conduction edge less the substrate's.", "work_of_separation_J_per_m2": "The energy to part the interface into two relaxed slabs, with the film still strained.", "shortest_distance_across_A": "The shortest distance between an atom of the substrate and one of the film.", "interface_dipole_eV": "How far joining raises the film's levels against the substrate's, from where a common vacuum level puts them."}, "search": ["the learned potential PET-MAD, with D3's dispersion, relaxed 32 placings, and has a work of separation of 1.21 J/m² for this one", "GaSb ends, before relaxing and in one cell of its face, in GaSb, GaSb at 2.2 Å", "BAs ends, before relaxing and in one cell of its face, in BAs, BAs at 1.7 Å"], "other_endings": [], "bonding": "shortest distance across 2.17 Å (B–Ga, the film's atom first); contacts within 1.17 times their covalent radii and 0.7 Å of both atoms' shortest: B–Ga 1.9 per nm² at 2.17 Å, B–Sb 3.8 per nm² at 2.25–2.45 Å, As–Ga 3.8 per nm² at 2.40–2.81 Å, As–Sb 1.9 per nm² at 2.81 Å", "structure": {"cell_A": [[0.0, 6.11, 0.0], [-8.64, 0.0, 0.0], [0.0, 0.0, 60.48]], "symbols": "Ga Sb Ga Sb Ga Sb Ga Sb Ga Sb Ga Sb Ga Sb Ga Sb Ga Sb Ga Sb Ga Sb Ga Sb Ga Sb Ga Sb Ga Sb Ga Sb Ga Sb Ga Sb Ga Sb Ga Sb Ga Sb Ga Sb B As B As B As B As B As B As B As B As B As B As B As B As B As B As B As B As B As B As B As B As B As B As B As B As B As B As B As B As B As B As B As B As B As B As B As B As B As B As B As B As B As B As", "substrate_atoms": 44, "positions_from_the_learned_potential_A": [[-0.01, 0.46, 8.26], [-2.17, 1.74, 7.48], [-2.16, 3.03, 9.82], [-8.64, 4.57, 9.95], [-4.32, 0.01, 12.09], [-2.16, 1.55, 12.06], [-2.16, 3.05, 14.24], [-4.32, 4.58, 14.24], [-4.32, 0.0, 16.4], [-2.16, 1.53, 16.4], [-2.16, 3.05, 18.56], [-4.32, 4.58, 18.56], [-4.32, 0.0, 20.72], [-2.16, 1.53, 20.72], [-2.16, 3.05, 22.88], [-4.32, 4.58, 22.88], [-4.28, 0.03, 25.05], [-2.14, 1.56, 25.03], [-2.19, 2.98, 27.26], [-4.29, 4.53, 27.18], [-4.01, 5.19, 29.72], [-2.31, 1.1, 29.17], [-4.33, 0.46, 8.26], [-6.49, 1.74, 7.48], [-6.48, 3.03, 9.82], [-4.32, 4.57, 9.95], [-8.64, 0.01, 12.09], [-6.48, 1.55, 12.06], [-6.48, 3.05, 14.24], [0.0, 4.58, 14.24], [0.0, 0.0, 16.4], [-6.48, 1.53, 16.4], [-6.48, 3.05, 18.56], [0.0, 4.58, 18.56], [0.0, 0.0, 20.72], [-6.48, 1.53, 20.72], [-6.48, 3.05, 22.88], [0.0, 4.58, 22.88], [-0.03, 0.0, 25.01], [-6.5, 1.5, 25.06], [-6.5, 3.22, 27.05], [-0.04, 4.66, 27.21], [-8.46, 0.36, 29.16], [-7.01, 2.55, 29.57], [-0.0, 0.88, 52.51], [-7.77, 2.71, 53.0], [-5.61, 5.77, 51.27], [-7.73, 5.71, 51.28], [-8.5, 0.69, 49.59], [-7.77, 2.71, 49.59], [-8.49, 3.74, 47.92], [-7.76, 5.76, 47.92], [-8.49, 0.68, 46.25], [-7.76, 2.71, 46.25], [-8.49, 3.74, 44.58], [-7.76, 5.76, 44.58], [-8.49, 0.68, 42.9], [-7.76, 2.71, 42.9], [-5.61, 5.78, 41.23], [-7.76, 5.76, 41.23], [-8.49, 0.68, 39.55], [-7.76, 2.71, 39.55], [-8.49, 3.74, 37.88], [-7.76, 5.76, 37.88], [-8.49, 0.68, 36.21], [-7.76, 2.71, 36.21], [-8.51, 3.73, 34.55], [-7.77, 5.75, 34.53], [-8.48, 0.65, 32.84], [-7.79, 2.67, 32.9], [-8.42, 3.7, 31.22], [-7.63, 5.61, 31.24], [-2.88, 4.96, 52.51], [-2.01, 0.67, 53.0], [-8.49, 3.74, 51.27], [-1.97, 3.67, 51.28], [-2.74, 4.76, 49.59], [-2.01, 0.68, 49.59], [-2.73, 1.7, 47.92], [-2.0, 3.73, 47.92], [-2.73, 4.76, 46.25], [-2.0, 0.67, 46.25], [-2.73, 1.7, 44.58], [-2.0, 3.73, 44.58], [-2.73, 4.76, 42.9], [-2.0, 0.67, 42.9], [-8.49, 3.74, 41.23], [-2.0, 3.73, 41.23], [-2.73, 4.76, 39.55], [-2.0, 0.67, 39.55], [-2.73, 1.7, 37.88], [-2.0, 3.73, 37.88], [-2.73, 4.76, 36.21], [-2.0, 0.67, 36.21], [-2.72, 1.71, 34.53], [-2.0, 3.74, 34.54], [-2.71, 4.79, 32.88], [-2.02, 0.71, 32.81], [-2.82, 1.9, 31.21], [-2.07, 3.84, 31.14], [-5.76, 2.92, 52.51], [-4.89, 4.75, 53.0], [-2.73, 1.7, 51.27], [-4.85, 1.64, 51.28], [-5.62, 2.73, 49.59], [-4.89, 4.75, 49.59], [-5.61, 5.78, 47.92], [-4.88, 1.69, 47.92], [-5.61, 2.72, 46.25], [-4.88, 4.75, 46.25], [-5.61, 5.78, 44.58], [-4.88, 1.69, 44.58], [-5.61, 2.72, 42.9], [-4.88, 4.75, 42.9], [-2.73, 1.7, 41.23], [-4.88, 1.69, 41.23], [-5.61, 2.72, 39.55], [-4.88, 4.75, 39.55], [-5.61, 5.78, 37.88], [-4.88, 1.69, 37.88], [-5.61, 2.72, 36.21], [-4.88, 4.75, 36.21], [-5.61, 5.78, 34.55], [-4.88, 1.69, 34.55], [-5.66, 2.75, 32.93], [-4.85, 4.74, 32.91], [-5.48, 5.76, 31.24], [-4.98, 1.7, 31.3]], "relaxed_positions_A": [[-0.01, 0.46, 8.26], [-2.17, 1.74, 7.48], [-2.16, 3.03, 9.82], [-8.64, 4.57, 9.95], [-4.32, 0.01, 12.09], [-2.16, 1.55, 12.06], [-2.16, 3.05, 14.24], [-4.32, 4.58, 14.24], [-4.32, 0.0, 16.4], [-2.16, 1.53, 16.4], [-2.16, 3.05, 18.56], [-4.32, 4.58, 18.56], [-4.32, 0.0, 20.72], [-2.16, 1.53, 20.72], [-2.16, 3.05, 22.88], [-4.32, 4.58, 22.88], [-4.27, 0.03, 25.05], [-2.13, 1.57, 25.03], [-2.18, 2.97, 27.28], [-4.29, 4.53, 27.16], [-4.07, 5.19, 29.7], [-2.31, 1.08, 29.18], [-4.33, 0.46, 8.26], [-6.49, 1.74, 7.48], [-6.48, 3.03, 9.82], [-4.32, 4.57, 9.95], [-8.64, 0.01, 12.09], [-6.48, 1.55, 12.06], [-6.48, 3.05, 14.24], [0.0, 4.58, 14.24], [0.0, 0.0, 16.4], [-6.48, 1.53, 16.4], [-6.48, 3.05, 18.56], [0.0, 4.58, 18.56], [0.0, 0.0, 20.72], [-6.48, 1.53, 20.72], [-6.48, 3.05, 22.88], [0.0, 4.58, 22.88], [-0.05, -0.0, 25.0], [-6.5, 1.48, 25.04], [-6.5, 3.22, 27.01], [-0.03, 4.67, 27.19], [-8.44, 0.38, 29.15], [-7.01, 2.57, 29.54], [-0.0, 0.89, 52.53], [-7.77, 2.71, 53.02], [-5.62, 5.78, 51.3], [-7.73, 5.72, 51.3], [-8.5, 0.7, 49.62], [-7.77, 2.72, 49.62], [-8.49, 3.75, 47.94], [-7.76, 5.77, 47.94], [-8.49, 0.69, 46.27], [-7.76, 2.72, 46.27], [-8.49, 3.75, 44.6], [-7.76, 5.77, 44.6], [-8.49, 0.69, 42.92], [-7.76, 2.72, 42.92], [-5.61, 5.78, 41.25], [-7.76, 5.77, 41.25], [-8.49, 0.69, 39.58], [-7.76, 2.72, 39.58], [-8.49, 3.75, 37.9], [-7.76, 5.77, 37.9], [-8.49, 0.69, 36.23], [-7.76, 2.72, 36.23], [-8.51, 3.73, 34.56], [-7.78, 5.76, 34.55], [-8.48, 0.65, 32.84], [-7.78, 2.67, 32.91], [-8.42, 3.68, 31.22], [-7.64, 5.61, 31.23], [-2.88, 4.96, 52.53], [-2.01, 0.68, 53.02], [-8.5, 3.74, 51.3], [-1.97, 3.68, 51.3], [-2.74, 4.77, 49.62], [-2.01, 0.68, 49.62], [-2.73, 1.71, 47.94], [-2.0, 3.73, 47.94], [-2.73, 4.76, 46.27], [-2.0, 0.68, 46.27], [-2.73, 1.71, 44.6], [-2.0, 3.73, 44.6], [-2.73, 4.76, 42.92], [-2.0, 0.68, 42.92], [-8.49, 3.75, 41.25], [-2.0, 3.73, 41.25], [-2.73, 4.76, 39.58], [-2.0, 0.68, 39.58], [-2.73, 1.71, 37.9], [-2.0, 3.73, 37.9], [-2.73, 4.76, 36.23], [-2.0, 0.68, 36.23], [-2.72, 1.72, 34.54], [-2.0, 3.75, 34.55], [-2.7, 4.8, 32.89], [-2.02, 0.71, 32.83], [-2.82, 1.9, 31.21], [-2.06, 3.83, 31.14], [-5.76, 2.93, 52.53], [-4.89, 4.75, 53.02], [-2.74, 1.71, 51.3], [-4.85, 1.64, 51.3], [-5.62, 2.73, 49.62], [-4.89, 4.76, 49.62], [-5.61, 5.78, 47.94], [-4.88, 1.7, 47.94], [-5.61, 2.73, 46.27], [-4.88, 4.75, 46.27], [-5.61, 5.78, 44.6], [-4.88, 1.7, 44.6], [-5.61, 2.73, 42.92], [-4.88, 4.75, 42.92], [-2.73, 1.71, 41.25], [-4.88, 1.7, 41.25], [-5.61, 2.73, 39.58], [-4.88, 4.75, 39.58], [-5.61, 5.78, 37.9], [-4.88, 1.7, 37.9], [-5.61, 2.73, 36.23], [-4.88, 4.75, 36.23], [-5.61, 5.78, 34.56], [-4.88, 1.69, 34.57], [-5.65, 2.75, 32.94], [-4.85, 4.75, 32.92], [-5.49, 5.76, 31.24], [-4.99, 1.71, 31.3]], "largest_force_eV_per_A": 0.025}, "notes_on_the_results": {"warnings": ["In the slab of BAs, the elements' potentials have shifted from the bulk's by amounts that differ by 0.28 eV, and their mean places its edges."]}, "run_times": ["structure search with the learned potential PET-MAD and D3 (128 atoms): 224 s on 16 vCPUs (AMD EPYC).", "r²SCAN+rVV10 potentials and edges of a bulk crystal in our DFT code, 2 runs (2 atoms): 4 s each on 16 vCPUs (AMD EPYC).", "HSE06 band edges of a bulk crystal in our DFT code, 2 runs (2 atoms): 8 s each on 16 vCPUs (AMD EPYC, Intel Xeon).", "r²SCAN+rVV10 relaxation of a slab in our DFT code, 3 runs (44 to 128 atoms): 36 to 270 s each on 16 vCPUs (AMD EPYC).", "r²SCAN+rVV10 single point of a slab in our DFT code, 3 runs (44 to 128 atoms): 36 to 284 s each on 16 vCPUs (AMD EPYC)."]}